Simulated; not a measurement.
{"formula": "La8Nb7O22", "space_group": "Ccc2", "property": "Bader charges", "method": {"name": "r²SCAN, with Bader's analysis of the density", "program": "our DFT code", "known_error": "In our tests on over 100 crystals, our DFT code's and VASP's mean charges of an element differed by 0.01 e in the median, and by about 0.3 e at most, in perchlorates, where our DFT code's match a calculation with all the electrons."}, "notes": ["Sites are numbered by element in the order of the structure's list, and are given only where an element's atoms differ by 0.05 e or more.", "A Bader charge is not an oxidation state: in a salt it's usually smaller, and in an alloy it also counts how the atoms share the space.", "Our own script averages the atoms' charges, and gives any maximum of the density on a bond between two like atoms of a non-metal or metalloid to those atoms.", "Electrons between the atoms, as in an electride, count as an atom's unless the density has a maximum there."], "values": {"mean_charges_e": {"La": 2.06, "Nb": 1.81, "O": -1.32}, "charges_of_unlike_sites_e": {"O1": -1.4, "O2": -1.4, "O3": -1.4, "O4": -1.4, "O5": -1.29, "O6": -1.29, "O7": -1.28, "O8": -1.28, "O9": -1.28, "O10": -1.27, "O11": -1.27}, "mean_basin_volumes_Å3": {"La": 18.2, "Nb": 11.2, "O": 12.3}}, "structure": {"cell": {"a": 19.369, "b": 20.21, "c": 5.052}, "sites": [["La", "8d", 0.0761, 0.1874, 0], ["La", "8d", 0.0761, 0.4375, 0.0065], ["La", "8d", 0.0765, 0.0622, 0.5155], ["La", "8d", 0.0769, 0.3127, 0.5213], ["Nb", "4c", 0.25, 0.25, 0.4211], ["Nb", "8d", 0.2486, 0.0361, 0.9208], ["Nb", "8d", 0.2483, 0.3212, 0.9207], ["Nb", "8d", 0.2493, 0.3931, 0.421], ["O", "8d", 0.047, 0.0627, 0.0092], ["O", "8d", 0.0468, 0.3125, 0.0088], ["O", "8d", 0.0474, 0.1873, 0.51], ["O", "8d", 0.0472, 0.4378, 0.5097], ["O", "8d", 0.1812, 0.2493, 0.7543], ["O", "8d", 0.1812, 0.3923, 0.7552], ["O", "8d", 0.1819, 0.0348, 0.2556], ["O", "8d", 0.1821, 0.1089, 0.7526], ["O", "8d", 0.1826, 0.3218, 0.2559], ["O", "8d", 0.1836, 0.4661, 0.2506], ["O", "8d", 0.1846, 0.1779, 0.2494]], "relaxed_in": "r²SCAN", "starting_structure": "a guess, made by putting other elements into another crystal's structure, and relaxing or resizing it with learned potentials"}, "ground_state": {"method": "r²SCAN", "program": "our DFT code", "energy_above_hull_meV_per_atom": 1, "magnetic_order": "none"}, "run_times": {"this_property": ["Our DFT code, r²SCAN single point with Bader charges (74 atoms, 90 k-points): 2.6 min on 16 vCPUs (AMD EPYC)."]}}